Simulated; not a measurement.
{"film": "amorphous In–Ga oxide (In:Ga = 1:2)", "defect": "one H in an oxygen vacancy", "series": "Single H atoms in oxygen vacancies in amorphous In–Ga oxide (In:Ga = 1:2), from site to site", "method": "Plane-wave PAW DFT in our DFT code, at the one k-point (¼, ¼, ¼) and at the film's own fixed lattice. r²SCAN found the structures, with the middle of a smooth cutoff at 330 eV in the searches and then at 540 eV. HSE06, DD-PBE0 and HISS are single points at those structures, at 510 eV. DD-PBE0 has 1/ε∞ = 0.284 of exact exchange, by the film's calculated ε∞, and HISS is a double range-separated hybrid. An even number of electrons was relaxed without spin, and then tested for a lower magnetic state in r²SCAN, but in the hybrids only at saddles with a narrow gap. \"HSE06, relaxed\" is no single point, but has each structure converged again in HSE06. At each charge DFT relaxed starting structures about the site, and for a full shell that stayed there a learned potential proposed more. The lowest form at the site was taken, which needn't be the lowest in the cell. Where hops were searched, it then settled, step by step, into any lower minimum that it reaches with its electrons kept, either over less than 0.2 eV or, if that minimum is no hop away, by a way no higher than its lowest hop. Values are for the settled form unless they say otherwise. Only forms with the H on metal were searched, and a hydroxyl beside trapped electrons may lie lower. Further electrons count as the defect's if a metal within 4.2 Å of the H has a good share of them, so their trap may be a new bond beside it. Some starts at −1 moved metals or an O by 1 to 3 Å to make room for one, and how fast such a form arises is unknown. The learned potential followed up only the first round of those starts, and only where that gave a new or lower form. A hop moves an O or H by over 1.5 Å to another site, or changes what an H is bonded to. It keeps any trapped electrons at every minimum and saddle on its way, and in r²SCAN has a barrier back of at least 0.15 eV. Its barrier is r²SCAN's highest saddle over the start, with no zero-point energy or correction for images. Where it has several, those within 0.1 eV of that one were tested too, and some lower ones, as where its prefactor is large. Its rate adds the waiting time over any of them that lengthens the wait by a quarter or more in some method. An untested one may still be the slowest. A rate is along that one way, and counts no time in any minimum but the start. A hop's end may fall further. A single hop may be undone, so these aren't the activation energies of diffusion. Climbing-image nudged elastic bands (NEBs) ran towards the likeliest neighbouring minima. A saddle was sought at each hump, and any that converged was relaxed down both sides, until saddles, or NEBs with no hump, joined the two ends, or a few rounds had run. The lowest hops found are given, with each sort of end in turn. Rates are from harmonic transition-state theory with quantum modes and no thermal expansion, times Skodje and Truhlar's tunnelling factor for a parabolic barrier. A prefactor is one saddle's rate divided by exp(−barrier/kT), so it includes the zero-point energy, which the barrier leaves out. Every method's rate has r²SCAN's prefactor, in which any other mode within 15 cm⁻¹ of zero counts as 15. The modes are the whole cell's, at the lower cutoff. Structures and charges are r²SCAN's. In, Ga and Zn count as bonded to O within 2.65, 2.35 and 2.5 Å, and to H within 2.45, 2.2 and 2.25. A bond to O is broken or made if it passes that by 0.15 Å on both sides. Coordinates are in Å from the O, the vacant site, the H or the middle of two H.", "film's_making": "The film is modelled by 8 cubic, periodic and stoichiometric cells of 180 atoms, with no surface and no hydrogen of their own. A learned potential cooled each from a melt, at 10 K/ps from 1,900 to 700 K, at no pressure. r²SCAN relaxed the cells to zero pressure, though a cube keeps a shear stress of about 1 GPa, and aged them: it put a vacancy (neutral, and +2) or a proton at each O, or a hydride beside each metal atom, relaxed, undid that and relaxed again, and kept any form that was over 0.04 eV lower with no O–O or metal–metal bond. A wider search can still find lower ones. A sputtered or ALD film isn't made so, and its structure may differ.", "known_errors": "At 34 sites r²SCAN's search was repeated with twice the effort and another seed. Of their 50 lowest barriers, 37 stayed within 0.05 eV. The rest moved by a median of 24%, and three several-fold, mostly as the defect began in another form. At the full cutoff and with opposite finite differences, 12 hops' r²SCAN prefactors moved by 0.08 of a decade (root mean square; 20%), but the harmonic approximation itself wasn't tested. Converged again in cells eight times as large, in r²SCAN at the lower cutoff, 61 barriers moved by 0.10 eV (root mean square; 12% of their mean), and most where the defect rearranges the film widely. Nine more had saddles whose filled level lay over r²SCAN's conduction edge or within 0.3 eV of it, and at least four of those ionised. Even with their electrons kept at the defect, the nine fell by 25% on average (17% in HSE06 at those structures), and two by over 75%. At the same structures, 31 r²SCAN barriers differed in VASP by 0.05 eV (root mean square; 6%). Against the RPA at the same structures, 36 barriers of defects with H were on average 12% lower in r²SCAN, and 7 to 8% in HSE06 and DD-PBE0, while HISS's scattered by 12%. For 24 of bare vacancies, the root mean square difference was 5% in HSE06 and DD-PBE0, 10% in r²SCAN and 14% in HISS.", "lab_check": "We found no measured barrier or rate that is known to be this defect's, so these values are unchecked. Models of films' anneals and transistors' drift that were built on like calculations have missed their tests against measurements.", "cell": {"atoms": "In24 Ga48 O108", "side_Å": 13.1, "film's_density_g/cm³": 5.82}, "site": "cell 2, site 166 (Ga4), an O that was chosen at random, apart from its cell's others", "charges": [{"charge": "+1", "start": {"vacant_O_site_in_the_perfect_film": {"its_metals_(and_how_many_O_each_has)": "Ga at 1.88 Å (4 O), Ga at 1.94 Å (5 O), Ga at 2.03 Å (5 O), Ga at 2.07 Å (6 O)", "Bader_charge_e": -1.35, "electron's_potential_energy_over_the_mean_at_O_eV": -0.09}, "hydrogen_is": "H on metal", "hydrogen": [{"nearest_O_Å": 2.309, "its_metals": "Ga at 1.72 Å (4 O), Ga at 1.82 Å (4 O)", "Bader_charge_e": -0.54}]}, "search": "36 relaxations at neighbouring places, 29 NEBs and 41 saddles", "hops": [{"hop": "H moves among the metals", "saddles_on_the_way": 2, "at_the_highest": "a rearrangement on the way", "H_moves_Å": [1.64], "film's_change": {"furthest_move": "O by 1.75 Å", "move_over_0.5_Å": "5 O", "bonds_broken": "2 In–O and 4 Ga–O", "bonds_made": "3 In–O and 2 Ga–O"}, "saddle": {"its_unstable_mode_moves_most": "O", "hydrogen": [{"nearest_O_Å": 2.438, "its_metals": "Ga at 1.59 Å (3 O), Ga at 1.87 Å (4 O)", "Bader_charge_e": -0.47}], "moving_O's_metals": "Ga at 1.84 Å (4 O), Ga at 1.86 Å (4 O), Ga at 2.33 Å (5 O)", "atoms_within_3.5_Å_of_the_moving_O_xyz": "O 0.00 0.00 0.00; Ga -1.03 -1.40 0.59; Ga -0.35 1.62 -0.84; Ga 2.21 0.18 -0.71; O 1.35 1.64 -1.51; O -1.22 2.34 0.60; O -0.39 -2.68 -0.57; H -2.62 0.28 -0.94; Ga 0.14 -1.89 -2.18; Ga -0.34 1.85 2.19; O -0.19 -1.93 2.17; O 1.94 -1.42 -1.65; O 2.81 -0.13 0.96; O -2.75 -1.12 1.12; In 1.77 -1.32 2.29; O 0.88 0.77 3.09; O -1.44 1.92 -2.32", "imaginary_wavenumber_cm⁻¹": 69}, "end": {"hydrogen_is": "H on metal", "hydrogen": [{"nearest_O_Å": 2.394, "its_metals": "Ga at 1.56 Å (3 O), Ga at 1.88 Å (4 O)", "Bader_charge_e": -0.45}]}, "end_over_the_start_eV": {"r²SCAN": 0.4, "HSE06": 0.26, "DD-PBE0": 0.21, "HISS": -0.04, "HSE06, relaxed": 0.26}, "barrier_eV": {"r²SCAN": 0.59, "HSE06": 0.52, "DD-PBE0": 0.49, "HISS": 0.32, "HSE06, relaxed": 0.52}, "barrier's_range_across_methods": {"eV": 0.27, "percent_of_their_mean": 55}, "zero-point_change_eV": 0.05, "other_saddles_that_slow_it": [{"over_r²SCAN's_highest_eV": {"r²SCAN": -0.23, "HSE06": -0.15, "DD-PBE0": -0.12, "HISS": 0.04}, "imaginary_wavenumber_cm⁻¹": 81, "zero-point_change_eV": -0.01, "prefactor_THz": {"100 °C": 8.8, "250 °C": 8.4, "400 °C": 8.1}}], "rates": {"100 °C": {"prefactor_THz": 3.1, "log10_of_the_rate_per_second": {"r²SCAN": 4.5, "HSE06": 5.5, "DD-PBE0": 5.9, "HISS": 7.8, "HSE06, relaxed": 5.4}, "range_in_decades": 3.3, "H's_rate_over_D's": 0.9}, "250 °C": {"prefactor_THz": 4.7, "log10_of_the_rate_per_second": {"r²SCAN": 7.0, "HSE06": 7.7, "DD-PBE0": 8.0, "HISS": 9.2, "HSE06, relaxed": 7.6}, "range_in_decades": 2.2, "H's_rate_over_D's": 0.9}, "400 °C": {"prefactor_THz": 5.6, "log10_of_the_rate_per_second": {"r²SCAN": 8.3, "HSE06": 8.9, "DD-PBE0": 9.1, "HISS": 10.0, "HSE06, relaxed": 8.8}, "range_in_decades": 1.7, "H's_rate_over_D's": 1.0}}, "notes": ["Its rates, and H's over D's (in r²SCAN), count the other saddle given too, while the barrier and the prefactor beside them are those of r²SCAN's highest alone. A height over it is from single points at both saddles, as the search left them, with spin tested only at a narrow gap. Relaxed HSE06 takes HSE06's."]}, {"hop": "from H on metal to a hydroxyl", "saddles_on_the_way": 2, "H_moves_Å": [2.28], "film's_change": {"furthest_move": "O by 1.52 Å", "move_over_0.5_Å": "3 O and 1 Ga", "bonds_broken": "3 Ga–O", "bonds_made": "1 In–O and 1 Ga–O"}, "saddle": {"its_unstable_mode_moves_most": "H", "hydrogen": [{"nearest_O_Å": 1.451, "its_metals": "Ga at 1.90 Å (3 O), Ga at 2.00 Å (3 O)", "Bader_charge_e": 0.01}], "atoms_within_3.5_Å_of_the_moving_H_xyz": "H 0.00 0.00 0.00; O 0.72 -0.20 1.24; Ga 0.52 1.75 -0.53; Ga -1.05 -0.13 -1.69; O -0.34 2.10 1.05; Ga -0.12 -1.84 1.50; O 2.21 1.08 -0.81; O -0.68 -1.96 -2.01; O -1.91 -1.56 1.54; Ga 0.55 1.21 2.61; Ga 1.02 -2.59 -1.36; O -2.89 -0.15 -1.25; O 0.60 -3.08 0.36; Ga 3.15 -0.28 0.03; Ga -3.13 -0.54 0.58; O 2.76 -1.89 -0.87; O 0.09 2.92 -1.86", "imaginary_wavenumber_cm⁻¹": 1328}, "end": {"hydrogen_is": "a hydroxyl", "hydrogen": [{"nearest_O_Å": 0.978, "next_O_Å": 1.78, "between_those_O_Å": 2.56, "nearest_O's_metals": "Ga at 1.93 Å (3 O), In at 2.15 Å (5 O)", "Bader_charge_e": 0.59}], "trapped_electrons": {"of_the_highest_filled_level": "Ga with 3 O has 24% (and gains 0.79 e), Ga with 3 O has 16% (and gains 0.46 e)", "closest_of_those_metals": "Ga–Ga at 2.40 Å, against 2.82 in the perfect film"}}, "end_over_the_start_eV": {"r²SCAN": -0.03, "HSE06": -0.06, "DD-PBE0": -0.04, "HISS": -0.01, "HSE06, relaxed": -0.07}, "barrier_eV": {"r²SCAN": 1.66, "HSE06": 1.8, "DD-PBE0": 1.87, "HISS": 2.09, "HSE06, relaxed": 1.8}, "barrier's_range_across_methods": {"eV": 0.43, "percent_of_their_mean": 23}, "zero-point_change_eV": -0.13, "rates": {"100 °C": {"prefactor_THz": 2300.0, "log10_of_the_rate_per_second": {"r²SCAN": -7.1, "HSE06": -8.9, "DD-PBE0": -10.0, "HISS": -12.8, "HSE06, relaxed": -9.0}, "range_in_decades": 5.7, "H's_rate_over_D's": 4.7}, "250 °C": {"prefactor_THz": 510.0, "log10_of_the_rate_per_second": {"r²SCAN": -1.3, "HSE06": -2.6, "DD-PBE0": -3.4, "HISS": -5.4, "HSE06, relaxed": -2.6}, "range_in_decades": 4.1, "H's_rate_over_D's": 2.3}, "400 °C": {"prefactor_THz": 300.0, "log10_of_the_rate_per_second": {"r²SCAN": 2.0, "HSE06": 1.0, "DD-PBE0": 0.4, "HISS": -1.2, "HSE06, relaxed": 1.0}, "range_in_decades": 3.2, "H's_rate_over_D's": 1.9}}}, {"hop": "from H on metal to a hydroxyl", "saddles_on_the_way": 2, "H_moves_Å": [3.69], "film's_change": {"furthest_move": "O by 1.44 Å", "move_over_0.5_Å": "3 O", "bonds_broken": "2 Ga–O", "bonds_made": "1 In–O"}, "saddle": {"its_unstable_mode_moves_most": "H", "hydrogen": [{"nearest_O_Å": 1.45, "next_O_Å": 2.32, "between_those_O_Å": 3.3, "nearest_O's_metals": "Ga at 1.87 Å (4 O), Ga at 2.06 Å (4 O), In at 2.41 Å (6 O)", "its_metals": "Ga at 1.71 Å (3 O), Ga at 1.75 Å (4 O)", "Bader_charge_e": -0.1}], "atoms_within_3.5_Å_of_the_moving_H_xyz": "H 0.00 0.00 0.00; O 0.36 1.40 0.04; Ga -0.86 -1.48 -0.10; Ga 0.83 0.08 1.54; O -0.89 -0.92 -1.94; Ga -1.37 2.06 -0.22; O 2.51 -0.35 1.02; O -0.16 0.60 2.94; O -2.64 -1.51 0.51; O 1.89 0.19 -2.45; O -2.63 1.40 0.91; Ga 0.83 -1.33 -2.72; O 1.89 -2.25 -1.36; O -0.41 -3.28 -0.23; In 3.19 -0.65 -1.03; O -2.40 1.72 -1.78", "imaginary_wavenumber_cm⁻¹": 976}, "end": {"hydrogen_is": "a hydroxyl", "hydrogen": [{"nearest_O_Å": 0.993, "next_O_Å": 1.74, "between_those_O_Å": 2.69, "nearest_O's_metals": "Ga at 1.88 Å (4 O), In at 2.31 Å (6 O)", "Bader_charge_e": 0.62}], "trapped_electrons": {"of_the_highest_filled_level": "Ga with 3 O has 19% (and gains 0.72 e), Ga with 3 O has 15% (and gains 0.56 e)", "closest_of_those_metals": "Ga–Ga at 2.42 Å, against 2.82 in the perfect film"}}, "end_over_the_start_eV": {"r²SCAN": -0.46, "HSE06": -0.45, "DD-PBE0": -0.43, "HISS": -0.37, "HSE06, relaxed": -0.45}, "barrier_eV": {"r²SCAN": 1.74, "HSE06": 1.9, "DD-PBE0": 1.97, "HISS": 2.2, "HSE06, relaxed": 1.9}, "barrier's_range_across_methods": {"eV": 0.46, "percent_of_their_mean": 24}, "zero-point_change_eV": -0.12, "rates": {"100 °C": {"prefactor_THz": 2200.0, "log10_of_the_rate_per_second": {"r²SCAN": -8.2, "HSE06": -10.3, "DD-PBE0": -11.3, "HISS": -14.4, "HSE06, relaxed": -10.3}, "range_in_decades": 6.2, "H's_rate_over_D's": 2.5}, "250 °C": {"prefactor_THz": 900.0, "log10_of_the_rate_per_second": {"r²SCAN": -1.8, "HSE06": -3.3, "DD-PBE0": -4.1, "HISS": -6.2, "HSE06, relaxed": -3.3}, "range_in_decades": 4.4, "H's_rate_over_D's": 1.8}, "400 °C": {"prefactor_THz": 620.0, "log10_of_the_rate_per_second": {"r²SCAN": 1.8, "HSE06": 0.6, "DD-PBE0": 0.0, "HISS": -1.7, "HSE06, relaxed": 0.6}, "range_in_decades": 3.4, "H's_rate_over_D's": 1.6}}}]}], "note_on_the_runs": "A run of rough relaxations has up to four, with the time of all and the steps of the longest.", "run_times": ["rough r²SCAN relaxations of a search, in our DFT code, 9 runs (180 atoms): 441 to 1,909 s each on 4 vCPUs (AMD EPYC, Intel Xeon).", "rough r²SCAN bands, with their saddles and descents, in our DFT code, 16 runs (180 atoms): 402 to 7,202 s each on 8 vCPUs (AMD EPYC, Intel Xeon).", "rough r²SCAN bands, with their saddles and descents, in our DFT code, 13 runs (180 atoms): 766 to 3,414 s each on 4 vCPUs (AMD EPYC).", "r²SCAN saddle search and single point, in our DFT code, 3 runs (180 atoms): 226 to 285 s each on 8 vCPUs (AMD EPYC).", "single points in HSE06, DD-PBE0, HISS, with the search for lower states, in our DFT code, 6 runs (180 atoms): 43 to 55 s each on one H100.", "HSE06 saddle search and single point, in our DFT code, 3 runs (180 atoms): 32 to 35 s each on one H100.", "r²SCAN relaxation and single point, in our DFT code, 3 runs (180 atoms): 192 to 242 s each on 8 vCPUs (AMD EPYC).", "HSE06 relaxation and single point, in our DFT code, 3 runs (180 atoms): 23 to 28 s each on one H100.", "the whole cell's rough r²SCAN force constants, by finite differences, in our DFT code, 5 runs (180 atoms): 202 to 267 s each on one H100.", "single points in r²SCAN, HSE06, DD-PBE0, HISS, with the search for lower states, in our DFT code, 2 runs (180 atoms): 43 to 47 s each on one H100."]}